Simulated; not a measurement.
{"material": "Pnnm PtO₂(110) on R-3 MgPdF₆(21-3-2)", "family": "junctions of semiconductors and insulators", "design": {"substrate": "MgPdF6", "film": "PtO2", "fit": 1}, "method": "One abrupt interface between two stoichiometric slabs in vacuum, at 0 K, with the film strained to the substrate. Indices are on the axes of each space group's standard setting. Each crystal was relaxed beforehand in r²SCAN+rVV10 in VASP. The learned potential PET-MAD ranked its faces and endings, and with D3 chose the arrangement, and but for magnetic metals and some other magnets set the film's thinning and inner displacements and each slab's far face, which DFT holds as they are. r²SCAN+rVV10 in our DFT code (PAW, 480 eV, dipole correction) relaxed up to 6 Å on each side of the interface, and the same atoms of each slab alone, for up to three pairs of endings. The values are those of the pair with the highest work of separation less the cost of its two cuts, which is the potential's less what the bare slabs gain in DFT. Band edges are those of the unstrained bulk crystals in HSE06, plus any spin–orbit shift from r²SCAN in VASP, lined up by the atoms' potentials in each slab's middle, and followed to the interface along any field there.", "check_against_measurements": {"summary": "The valence offsets were compared with published measurements on 103 pairs, whatever face was measured, and the conduction offsets on 40, many of them derived from measured gaps. They were 0.91 and 0.93 eV off (root mean square). Half of the valence offsets were within 0.38 eV, but 19 missed by over 1 eV, and the worst by 3.9 eV. Sorted afterwards, those with a face that is said to be made neutral by a partly filled plane, or with a warning of a field, did no better than predicting no change, and those with a gap of over 6 eV were about 1.2 eV off. The work and the dipole are unchecked. About a fifth of the library was added after this comparison: most of its magnets, ordered alloys and semimetals, every crystal of over 24 atoms, and those with Pr, Nd or a noble gas.", "properties": {"valence offset": {"bar": "missed, with a mean error in a change of 0.92 eV, against a bar of 0.35 and 1.76 for predicting no change", "least_change_taken_as_resolved": "0.95 eV"}, "conduction offset": {"bar": "missed, with a mean error in a change of 0.70 eV, against a bar of 0.35 and 1.42 for predicting no change", "least_change_taken_as_resolved": "0.95 eV"}}}, "known_limit": "Our DFT code often warns that a k-mesh, which is shifted off Γ, lacks the crystal's symmetry. For 107 bulk crystals with that warning, the HSE06 gaps were within 0.1 eV of VASP's. Its effect on the slabs is untested.", "warnings": ["Nothing tests how far the two crystals would react in time, or whether this interface could be grown. Other faces, endings or oxygen contents can give very different values."], "caution": "Some of these results are doubtful; see the notes after them.", "substrate": {"formula": "MgPdF6", "space_group": "R-3", "lattice_lengths_A": [4.859, 4.859, 13.521], "face": "(21-3-2)", "cells_in_the_ending": 1, "outer_planes_before_relaxing": "F₂, F at 0.6 Å, MgPdF at 1.4 Å, F at 1.6 Å (the cut goes through a plane of F₂, and leaves it partly filled, with F)", "on_the_relaxed_bare_face": "each element's outermost atom lies at a depth of 0.0 Å for F, 1.3 Å for Pd and 1.7 Å for Mg", "hse06_gap_eV": 4.24, "r2scan_rvv10_gap_without_spin_orbit_coupling_eV": 2.47, "spin_orbit_coupling_included": true, "bare_ionisation_energy_eV": 11.22, "bare_electron_affinity_eV": 6.98}, "film": {"formula": "PtO2", "space_group": "Pnnm", "lattice_lengths_A": [4.501, 4.525, 3.154], "face": "(110)", "cells_in_the_ending": 1, "outer_planes_before_relaxing": "O, O at 0.9 Å, Pt₂ at 1.2 Å, O at 1.5 Å", "on_the_relaxed_bare_face": "each element's outermost atom lies at a depth of 0.0 Å for O and 1.2 Å for Pt", "note": "The lattice lengths are the unstrained crystal's, and the bare levels the strained film's.", "hse06_gap_eV": 2.11, "r2scan_rvv10_gap_without_spin_orbit_coupling_eV": 0.87, "spin_orbit_coupling_included": true, "bare_ionisation_energy_eV": 8.21, "bare_electron_affinity_eV": 6.09}, "fit": "3 cells of PtO₂(110) on 1 of MgPdF₆(21-3-2), with [1-1-1] along [2-201], in 59.5 Å² and 222 atoms; the film is strained by +1.9% and −3.3% in the plane and +0.6% along its normal", "values": {"valence_offset_eV": 2.13, "conduction_offset_eV": 0.01, "work_of_separation_J_per_m2": 1.1, "shortest_distance_across_A": 1.99, "interface_dipole_eV": -0.88, "alignment": "between types I and II, as the two conduction edges are nearly level"}, "standard_errors": {}, "definitions": {"valence_offset_eV": "The film's valence edge less the substrate's.", "conduction_offset_eV": "The film's conduction edge less the substrate's.", "work_of_separation_J_per_m2": "The energy to part the interface into two relaxed slabs, with the film still strained.", "shortest_distance_across_A": "The shortest distance between an atom of the substrate and one of the film.", "interface_dipole_eV": "How far joining raises the film's levels against the substrate's, from where a common vacuum level puts them."}, "search": ["the learned potential PET-MAD, with D3's dispersion, relaxed 32 placings, and has a work of separation of 1.12 J/m² for this one", "MgPdF₆ ends, before relaxing and in one cell of its face, in F₂, F at 0.6 Å, MgPdF at 1.4 Å, F at 1.6 Å (the cut goes through a plane of F₂, and leaves it partly filled, with F)", "PtO₂ ends, before relaxing and in one cell of its face, in O, O at 0.9 Å, Pt₂ at 1.2 Å, O at 1.5 Å"], "other_endings": [], "bonding": "shortest distance across 1.99 Å (Pt–F, the film's atom first); contacts within 1.17 times their covalent radii and 0.7 Å of both atoms' shortest: Pt–F 3.4 per nm² at 1.99–2.01 Å, O–Mg 1.7 per nm² at 2.01 Å", "structure": {"cell_A": [[7.197, 0.0, 0.0], [2.645, 8.271, 0.0], [0.0, 0.0, 56.0]], "symbols": "F F F Mg Pd F F F F F F Mg Pd F F F F F F Mg Pd F F F F F F Mg Pd F F F F F F Mg Pd F F F F F F Mg Pd F F F F F F Mg Pd F F F F F F Mg Pd F F F F F F Mg Pd F F F F F F Mg Pd F F F F F F Mg Pd F F F F F F Mg Pd F F F O O Pt Pt O O O O Pt Pt O O O O Pt Pt O O O O Pt Pt O O O O Pt Pt O O O O Pt Pt O O O O Pt Pt O O O O Pt Pt O O O O Pt Pt O O O O Pt Pt O O O O Pt Pt O O O O Pt Pt O O O O Pt Pt O O O O Pt Pt O O O O Pt Pt O O O O Pt Pt O O O O Pt Pt O O O O Pt Pt O O O O Pt Pt O O O O Pt Pt O O O O Pt Pt O O", "substrate_atoms": 96, "positions_from_the_learned_potential_A": [[7.38, 1.14, 6.93], [7.1, 3.78, 7.02], [2.27, 2.69, 7.69], [3.84, 2.19, 8.65], [7.61, 2.46, 8.22], [6.57, 5.99, 8.64], [3.6, 0.33, 8.48], [5.74, 2.28, 8.74], [8.67, 7.59, 9.15], [1.01, 1.06, 9.48], [7.86, 3.78, 9.65], [3.21, 7.53, 10.03], [6.89, 7.38, 9.83], [3.22, 2.88, 10.27], [2.98, 5.58, 10.18], [5.09, 7.21, 10.49], [5.36, 4.42, 10.73], [7.54, 6.18, 11.16], [4.5, 0.63, 11.07], [7.21, 4.25, 11.44], [3.6, 4.3, 11.49], [2.57, 7.92, 11.79], [6.84, 2.34, 11.78], [1.84, 4.13, 12.21], [2.07, 1.23, 12.29], [4.24, 2.99, 12.73], [3.96, 5.71, 12.72], [3.93, 1.04, 12.97], [7.51, 1.05, 13.03], [6.55, 4.7, 13.29], [6.22, 7.4, 13.35], [5.75, 0.84, 13.73], [8.65, 6.29, 13.86], [3.62, 8.0, 14.24], [7.85, 2.43, 14.3], [3.28, 6.09, 14.57], [6.88, 6.09, 14.57], [3.27, 1.47, 14.83], [2.94, 4.17, 14.89], [5.11, 5.88, 15.28], [5.37, 3.06, 15.41], [7.54, 4.77, 15.79], [7.21, 7.47, 15.85], [7.2, 2.85, 16.12], [3.6, 2.85, 16.12], [2.63, 6.51, 16.38], [6.85, 0.94, 16.44], [1.83, 2.65, 16.82], [4.73, 8.1, 16.96], [4.26, 1.54, 17.34], [3.93, 4.24, 17.4], [6.56, 7.89, 17.67], [2.96, 7.89, 17.67], [6.55, 3.28, 17.93], [6.22, 5.98, 17.99], [8.39, 7.69, 18.37], [8.65, 4.87, 18.51], [3.62, 6.58, 18.89], [0.65, 1.0, 18.95], [3.28, 4.66, 19.21], [6.88, 4.66, 19.21], [3.27, 0.04, 19.48], [2.94, 2.74, 19.54], [5.11, 4.45, 19.92], [5.37, 1.63, 20.06], [7.54, 3.34, 20.44], [7.23, 6.04, 20.5], [7.18, 1.44, 20.81], [3.6, 1.43, 20.74], [2.66, 5.07, 21.1], [9.5, 7.77, 21.11], [1.84, 1.26, 21.5], [4.71, 6.69, 21.68], [4.26, 0.13, 22.0], [3.99, 2.84, 21.99], [6.57, 6.47, 22.27], [2.93, 6.48, 22.36], [6.56, 1.92, 22.67], [6.18, 4.6, 22.77], [8.36, 6.28, 23.08], [1.44, 3.52, 23.4], [3.53, 5.2, 23.69], [3.15, 7.88, 23.65], [3.33, 3.25, 23.71], [6.83, 3.31, 24.03], [6.08, 6.89, 24.16], [2.8, 1.35, 24.18], [5.01, 3.13, 24.67], [5.27, 0.46, 24.93], [7.5, 2.02, 25.31], [7.16, 4.6, 25.37], [7.12, 0.15, 25.42], [3.47, 0.04, 25.4], [4.35, 7.8, 25.89], [6.98, 7.02, 26.65], [3.19, 1.54, 26.7], [4.2, 5.49, 49.07], [2.99, 3.19, 48.27], [8.37, 4.01, 47.89], [4.77, 4.01, 47.88], [6.55, 4.83, 47.65], [3.78, 5.26, 46.63], [1.47, 4.21, 45.88], [5.86, 4.63, 45.0], [4.05, 5.44, 44.67], [1.96, 2.69, 44.67], [3.74, 3.5, 44.34], [6.61, 6.68, 43.45], [4.31, 5.61, 42.68], [3.02, 3.25, 41.8], [8.39, 4.07, 41.46], [4.79, 4.07, 41.46], [6.57, 4.9, 41.12], [3.76, 5.3, 40.24], [1.46, 4.22, 39.47], [5.84, 4.63, 38.59], [4.02, 5.45, 38.25], [1.94, 2.69, 38.25], [3.72, 3.51, 37.91], [6.58, 6.67, 37.03], [4.28, 5.6, 36.26], [2.99, 3.24, 35.38], [8.36, 4.06, 35.04], [4.76, 4.06, 35.04], [6.54, 4.88, 34.7], [3.73, 5.28, 33.82], [1.43, 4.21, 33.05], [5.82, 4.64, 32.16], [4.0, 5.45, 31.84], [1.92, 2.69, 31.83], [3.7, 3.51, 31.51], [6.59, 6.68, 30.61], [4.25, 5.63, 29.88], [3.02, 3.31, 28.91], [6.87, 6.88, 28.66], [4.8, 4.12, 28.63], [6.58, 4.94, 28.28], [3.83, 5.38, 27.45], [5.72, 2.73, 49.07], [4.51, 0.43, 48.27], [2.69, 1.26, 47.89], [6.29, 1.25, 47.88], [0.87, 2.07, 47.65], [5.3, 2.5, 46.63], [2.98, 1.45, 45.88], [7.38, 1.87, 45.0], [5.56, 2.68, 44.67], [6.12, 8.2, 44.67], [5.26, 0.74, 44.34], [8.13, 3.92, 43.45], [5.83, 2.85, 42.68], [4.53, 0.5, 41.8], [2.71, 1.32, 41.46], [6.31, 1.32, 41.46], [0.89, 2.14, 41.12], [5.27, 2.54, 40.24], [2.98, 1.47, 39.47], [7.36, 1.87, 38.59], [5.54, 2.69, 38.25], [6.1, 8.2, 38.25], [5.23, 0.75, 37.91], [8.1, 3.91, 37.03], [5.8, 2.84, 36.26], [4.5, 0.48, 35.38], [2.68, 1.3, 35.04], [6.28, 1.3, 35.04], [0.86, 2.12, 34.7], [5.25, 2.52, 33.82], [2.95, 1.45, 33.05], [7.34, 1.88, 32.16], [5.52, 2.7, 31.84], [6.09, 8.21, 31.83], [5.22, 0.76, 31.53], [8.1, 3.93, 30.61], [5.81, 2.88, 29.89], [4.54, 0.56, 29.0], [8.38, 4.12, 28.62], [6.31, 1.38, 28.65], [0.9, 2.19, 28.25], [5.46, 2.69, 27.46], [2.68, 8.24, 49.07], [8.67, 5.95, 48.27], [6.86, 6.77, 47.89], [3.26, 6.76, 47.88], [5.03, 7.59, 47.65], [9.46, 8.01, 46.63], [7.15, 6.97, 45.88], [4.35, 7.38, 45.0], [9.73, 8.2, 44.67], [7.64, 5.44, 44.67], [2.23, 6.26, 44.34], [2.45, 1.17, 43.45], [0.15, 0.1, 42.68], [8.7, 6.01, 41.8], [6.88, 6.83, 41.46], [3.28, 6.83, 41.46], [5.05, 7.65, 41.12], [9.44, 8.05, 40.24], [7.14, 6.98, 39.47], [4.33, 7.38, 38.59], [9.7, 8.2, 38.25], [7.62, 5.45, 38.25], [2.2, 6.27, 37.91], [2.42, 1.15, 37.03], [0.12, 0.08, 36.26], [8.67, 6.0, 35.38], [6.85, 6.82, 35.04], [3.25, 6.82, 35.04], [5.03, 7.64, 34.7], [9.41, 8.04, 33.82], [7.11, 6.97, 33.05], [4.31, 7.39, 32.16], [9.68, 8.21, 31.84], [7.61, 5.45, 31.83], [2.18, 6.27, 31.52], [2.39, 1.17, 30.61], [0.09, 0.1, 29.88], [8.69, 6.05, 28.9], [2.73, 1.36, 28.68], [3.26, 6.86, 28.64], [5.05, 7.69, 28.38], [9.51, 8.16, 27.42]], "relaxed_positions_A": [[7.38, 1.14, 6.93], [7.1, 3.78, 7.02], [2.27, 2.69, 7.69], [3.84, 2.19, 8.65], [7.61, 2.46, 8.22], [6.57, 5.99, 8.64], [3.6, 0.33, 8.48], [5.74, 2.28, 8.74], [8.67, 7.59, 9.15], [1.01, 1.06, 9.48], [7.86, 3.78, 9.65], [3.21, 7.53, 10.03], [6.89, 7.38, 9.83], [3.22, 2.88, 10.27], [2.98, 5.58, 10.18], [5.09, 7.21, 10.49], [5.36, 4.42, 10.73], [7.54, 6.18, 11.16], [4.5, 0.63, 11.07], [7.21, 4.25, 11.44], [3.6, 4.3, 11.49], [2.57, 7.92, 11.79], [6.84, 2.34, 11.78], [1.84, 4.13, 12.21], [2.07, 1.23, 12.29], [4.24, 2.99, 12.73], [3.96, 5.71, 12.72], [3.93, 1.04, 12.97], [7.51, 1.05, 13.03], [6.55, 4.7, 13.29], [6.22, 7.4, 13.35], [5.75, 0.84, 13.73], [8.65, 6.29, 13.86], [3.62, 8.0, 14.24], [7.85, 2.43, 14.3], [3.28, 6.09, 14.57], [6.88, 6.09, 14.57], [3.27, 1.47, 14.83], [2.94, 4.17, 14.89], [5.11, 5.88, 15.28], [5.37, 3.06, 15.41], [7.54, 4.77, 15.79], [7.21, 7.47, 15.85], [7.2, 2.85, 16.12], [3.6, 2.85, 16.12], [2.63, 6.51, 16.38], [6.85, 0.94, 16.44], [1.83, 2.65, 16.82], [4.73, 8.1, 16.96], [4.26, 1.54, 17.34], [3.93, 4.24, 17.4], [6.56, 7.89, 17.67], [2.96, 7.89, 17.67], [6.55, 3.28, 17.93], [6.22, 5.98, 17.99], [8.39, 7.69, 18.37], [8.65, 4.87, 18.51], [3.62, 6.58, 18.89], [0.65, 1.0, 18.95], [3.28, 4.66, 19.21], [6.88, 4.66, 19.21], [3.27, 0.04, 19.48], [2.94, 2.74, 19.54], [5.11, 4.45, 19.92], [5.37, 1.63, 20.06], [7.54, 3.34, 20.44], [7.21, 6.04, 20.49], [7.18, 1.44, 20.82], [3.6, 1.43, 20.75], [2.65, 5.07, 21.06], [9.49, 7.77, 21.09], [1.84, 1.25, 21.47], [4.69, 6.69, 21.65], [4.26, 0.13, 21.98], [3.97, 2.84, 21.98], [6.54, 6.47, 22.3], [2.92, 6.47, 22.34], [6.56, 1.91, 22.64], [6.2, 4.56, 22.7], [8.36, 6.28, 23.04], [1.43, 3.54, 23.34], [3.54, 5.18, 23.63], [3.14, 7.86, 23.63], [3.31, 3.21, 23.74], [6.84, 3.31, 23.99], [6.06, 6.84, 24.12], [2.77, 1.41, 24.14], [5.03, 3.13, 24.63], [5.26, 0.46, 24.94], [7.49, 2.03, 25.27], [7.18, 4.6, 25.3], [7.09, 0.15, 25.45], [3.44, 0.02, 25.41], [4.31, 7.76, 25.85], [7.03, 6.97, 26.7], [3.14, 1.55, 26.73], [4.25, 5.5, 49.08], [3.04, 3.2, 48.28], [8.42, 4.02, 47.89], [4.82, 4.02, 47.88], [6.6, 4.84, 47.65], [3.83, 5.27, 46.63], [1.52, 4.22, 45.88], [5.91, 4.64, 45.0], [4.1, 5.45, 44.67], [2.01, 2.7, 44.67], [3.79, 3.51, 44.34], [6.66, 6.69, 43.45], [4.36, 5.62, 42.68], [3.07, 3.26, 41.81], [8.44, 4.09, 41.46], [4.84, 4.09, 41.46], [6.62, 4.91, 41.13], [3.81, 5.31, 40.24], [1.51, 4.23, 39.47], [5.89, 4.64, 38.6], [4.07, 5.46, 38.25], [1.99, 2.7, 38.25], [3.77, 3.52, 37.92], [6.63, 6.68, 37.03], [4.33, 5.61, 36.26], [3.04, 3.25, 35.39], [8.41, 4.07, 35.04], [4.81, 4.07, 35.04], [6.59, 4.89, 34.71], [3.78, 5.29, 33.82], [1.48, 4.22, 33.06], [5.86, 4.64, 32.17], [4.04, 5.46, 31.84], [1.97, 2.7, 31.85], [3.75, 3.52, 31.52], [6.61, 6.68, 30.63], [4.28, 5.63, 29.87], [3.01, 3.29, 28.99], [6.86, 6.86, 28.68], [4.79, 4.11, 28.64], [6.57, 4.92, 28.27], [3.82, 5.36, 27.45], [5.77, 2.74, 49.08], [4.56, 0.44, 48.28], [2.74, 1.27, 47.89], [6.34, 1.26, 47.88], [0.92, 2.08, 47.65], [5.35, 2.51, 46.63], [3.03, 1.46, 45.88], [7.43, 1.88, 45.0], [5.61, 2.69, 44.67], [6.17, 8.21, 44.67], [5.31, 0.75, 44.34], [8.18, 3.94, 43.45], [5.88, 2.86, 42.68], [4.58, 0.51, 41.81], [2.76, 1.33, 41.46], [6.36, 1.33, 41.46], [0.94, 2.15, 41.13], [5.32, 2.55, 40.24], [3.03, 1.48, 39.47], [7.41, 1.88, 38.6], [5.59, 2.7, 38.25], [6.15, 8.21, 38.25], [5.28, 0.76, 37.92], [8.15, 3.92, 37.03], [5.85, 2.85, 36.26], [4.55, 0.49, 35.39], [2.73, 1.31, 35.04], [6.33, 1.31, 35.04], [0.91, 2.13, 34.71], [5.29, 2.54, 33.82], [3.0, 1.46, 33.06], [7.38, 1.88, 32.18], [5.56, 2.7, 31.85], [6.12, 8.21, 31.84], [5.26, 0.76, 31.53], [8.13, 3.93, 30.65], [5.82, 2.87, 29.88], [4.53, 0.54, 29.02], [8.36, 4.1, 28.66], [6.3, 1.37, 28.65], [0.9, 2.17, 28.25], [5.45, 2.66, 27.45], [2.73, 8.25, 49.08], [8.72, 5.96, 48.28], [6.91, 6.78, 47.89], [3.31, 6.77, 47.88], [5.08, 7.6, 47.65], [9.51, 8.03, 46.63], [7.2, 6.98, 45.88], [4.4, 7.39, 45.0], [9.77, 8.21, 44.67], [7.69, 5.46, 44.67], [2.28, 6.27, 44.34], [2.5, 1.18, 43.45], [0.2, 0.11, 42.68], [8.75, 6.02, 41.81], [6.93, 6.84, 41.46], [3.33, 6.84, 41.46], [5.1, 7.66, 41.13], [9.49, 8.06, 40.24], [7.19, 6.99, 39.47], [4.37, 7.39, 38.6], [9.75, 8.21, 38.25], [7.67, 5.46, 38.25], [2.25, 6.28, 37.92], [2.47, 1.16, 37.03], [0.17, 0.09, 36.26], [8.72, 6.01, 35.39], [6.9, 6.83, 35.04], [3.3, 6.83, 35.04], [5.07, 7.65, 34.71], [9.46, 8.05, 33.82], [7.16, 6.98, 33.06], [4.34, 7.4, 32.17], [9.72, 8.22, 31.84], [7.65, 5.46, 31.85], [2.23, 6.27, 31.52], [2.41, 1.16, 30.62], [0.08, 0.08, 29.87], [8.68, 6.03, 28.98], [2.72, 1.35, 28.69], [3.26, 6.85, 28.65], [5.06, 7.68, 28.33], [9.48, 8.13, 27.42]], "largest_force_eV_per_A": 0.06}, "notes_on_the_results": {"warnings": ["Alone, the slab of MgPdF₆ has states deep in its gap, as a face that isn't fully reconstructed does. Its bare levels, the dipole and the work may therefore be far from a real surface's, and so may the line-up where the crystals hardly bond.", "Alone, the slab of PtO₂ has states deep in its gap, as a face that isn't fully reconstructed does. Its bare levels, the dipole and the work may therefore be far from a real surface's, and so may the line-up where the crystals hardly bond.", "The joined cell has next to no gap in r²SCAN, so the offsets depend on how the states there are filled."]}, "run_times": ["structure search with the learned potential PET-MAD and D3 (222 atoms): 1,014 s on 16 vCPUs (AMD EPYC).", "r²SCAN+rVV10 potentials and edges of a bulk crystal in our DFT code, 2 runs (6 to 8 atoms): 5 to 14 s each on 16 vCPUs (AMD EPYC, Intel Xeon).", "HSE06 band edges of a bulk crystal in our DFT code, 2 runs (6 to 8 atoms): 6 to 21 s each on 16 vCPUs (AMD EPYC, Intel Xeon).", "r²SCAN+rVV10 relaxation of a slab in our DFT code, 3 runs (96 to 222 atoms): 87 to 1,102 s each on 16 vCPUs (AMD EPYC, Intel Xeon).", "r²SCAN+rVV10 single point of a slab in our DFT code, 3 runs (96 to 222 atoms): 185 to 640 s each on 16 vCPUs (AMD EPYC, Intel Xeon)."]}